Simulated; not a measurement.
{"series": "Wet etching by NH₂O⁻, with 3 further water molecules: Ge–SiH₃, with H or OH on the centre", "what_changes": "the number of OH groups on the centre", "about": "These values are gathered from the members' own records, and the series may have further members that aren't given here. A pair of members is compared in the methods that have both. The methods disagree on it if two put it in opposite orders, each by more than any stated margin, and it's otherwise too close to tell if one is within that margin. Signs are counted likewise. A percentage is null where the mean size is within the margin. Agreement between methods doesn't show that they're right.", "quantities": [{"quantity": "the free-energy barrier at 25 °C, in kJ/mol, as the largest rise from the separate reactants, their complex or an intermediate", "methods_and_checks": ["Each cluster is a free molecule, whose name gives the bond that breaks after a dash, or as atoms 1 and 2 of its SMILES, and one step's rate isn't a film's etch rate. The functionals' values are def2-TZVPD single points by PySCF 2.15.1, in SMD water unless another continuum is named, on B3LYP-D4's structures, which a learned potential proposed, and with B3LYP-D4's vibrations. Any CCSD(T) is Psi4 1.11's DLPNO, with MP2's correction to the basis limit and ωB97M-V's solvation. The separate reactants are the cluster alone, and the etchant with its waters, each at 1 mol/L but for water, which is pure. Every method's barrier is along the path whose top is the lowest found by ωB97M-V, though it may start from a minimum beside that path, and every method's highest free energy is on that same path, which needn't be the lowest by the other methods. These calculations missed their check against measurements. ωB97M-V's barriers are 13 kJ/mol (17%) off on average for molecules in water, and order 49 of 53 clearly different pairs rightly, but its differences are about as far off as the measured ones are large. Against films' etch rates it's 27 kJ/mol (30%) off for Si, Ge and their compounds, and 44 (54%) too low for metals' oxides. It orders only 24 of 35 clear pairs of films rightly, and wrongly makes nitride faster than silica in dilute HF, and Ge slower than Si in H₂O₂."], "members": [{"member": "GeH₃–SiH₃", "note": "Direct.", "ωB97M-V": 127.7, "PBE0-D3(BJ)": 128.7, "r²SCAN-D4": 123.3, "LC-ωPBE-D3(BJ)": 138.0, "CCSD(T)": 139.5, "ωB97M-V in C-PCM": 129.1}, {"member": "GeH₂(OH)–SiH₃", "note": "Associative.", "ωB97M-V": 89.2, "PBE0-D3(BJ)": 91.8, "r²SCAN-D4": 91.8, "LC-ωPBE-D3(BJ)": 105.5, "ωB97M-V in C-PCM": 82.5}, {"member": "GeH(OH)₂–SiH₃", "note": "Associative.", "ωB97M-V": 92.5, "PBE0-D3(BJ)": 93.4, "r²SCAN-D4": 92.5, "LC-ωPBE-D3(BJ)": 110.3, "ωB97M-V in C-PCM": 80.3}, {"member": "Ge(OH)₃–SiH₃", "note": "Associative. Its record lists a doubt.", "ωB97M-V": 99.4, "PBE0-D3(BJ)": 105.7, "r²SCAN-D4": 105.9, "LC-ωPBE-D3(BJ)": 116.7, "ωB97M-V in C-PCM": 95.0}], "agreement": {"margin": 4.0, "all methods": {"on_each_member's_sign": {"agree": 4, "disagree": 0}, "on_each_pair's_order": {"agree": 5, "disagree": 0, "too_close_to_tell": 1}}, "PBE0-D3(BJ) against ωB97M-V": {"on_each_member's_sign": {"agree": 4, "disagree": 0}, "on_each_pair's_order": {"agree": 5, "disagree": 0, "too_close_to_tell": 1}, "mean_difference": 2.7, "mean_absolute_difference_as_percent_of_the_mean_size": 2.6, "mean_absolute_difference_in_changes_between_members_as_percent_of_their_mean_size": 14.5}, "r²SCAN-D4 against ωB97M-V": {"on_each_member's_sign": {"agree": 4, "disagree": 0}, "on_each_pair's_order": {"agree": 5, "disagree": 0, "too_close_to_tell": 1}, "mean_difference": 1.17, "mean_absolute_difference_as_percent_of_the_mean_size": 3.3, "mean_absolute_difference_in_changes_between_members_as_percent_of_their_mean_size": 28.8}, "LC-ωPBE-D3(BJ) against ωB97M-V": {"on_each_member's_sign": {"agree": 4, "disagree": 0}, "on_each_pair's_order": {"agree": 5, "disagree": 0, "too_close_to_tell": 1}, "mean_difference": 15.4, "mean_absolute_difference_as_percent_of_the_mean_size": 15.1, "mean_absolute_difference_in_changes_between_members_as_percent_of_their_mean_size": 19.2}, "ωB97M-V in C-PCM against ωB97M-V": {"on_each_member's_sign": {"agree": 4, "disagree": 0}, "on_each_pair's_order": {"agree": 5, "disagree": 0, "too_close_to_tell": 1}, "mean_difference": -5.48, "mean_absolute_difference_as_percent_of_the_mean_size": 6.0, "mean_absolute_difference_in_changes_between_members_as_percent_of_their_mean_size": 35.2}}}, {"quantity": "the path's highest free energy above the separate reactants at 25 °C, in kJ/mol", "methods_and_checks": ["Each cluster is a free molecule, whose name gives the bond that breaks after a dash, or as atoms 1 and 2 of its SMILES, and one step's rate isn't a film's etch rate. The functionals' values are def2-TZVPD single points by PySCF 2.15.1, in SMD water unless another continuum is named, on B3LYP-D4's structures, which a learned potential proposed, and with B3LYP-D4's vibrations. Any CCSD(T) is Psi4 1.11's DLPNO, with MP2's correction to the basis limit and ωB97M-V's solvation. The separate reactants are the cluster alone, and the etchant with its waters, each at 1 mol/L but for water, which is pure. Every method's barrier is along the path whose top is the lowest found by ωB97M-V, though it may start from a minimum beside that path, and every method's highest free energy is on that same path, which needn't be the lowest by the other methods. These calculations missed their check against measurements. ωB97M-V's barriers are 13 kJ/mol (17%) off on average for molecules in water, and order 49 of 53 clearly different pairs rightly, but its differences are about as far off as the measured ones are large. Against films' etch rates it's 27 kJ/mol (30%) off for Si, Ge and their compounds, and 44 (54%) too low for metals' oxides. It orders only 24 of 35 clear pairs of films rightly, and wrongly makes nitride faster than silica in dilute HF, and Ge slower than Si in H₂O₂."], "members": [{"member": "GeH₃–SiH₃", "ωB97M-V": 127.7, "PBE0-D3(BJ)": 128.7, "r²SCAN-D4": 123.3, "LC-ωPBE-D3(BJ)": 138.0, "CCSD(T)": 139.5, "ωB97M-V in C-PCM": 129.1}, {"member": "GeH₂(OH)–SiH₃", "ωB97M-V": 89.2, "PBE0-D3(BJ)": 91.8, "r²SCAN-D4": 91.8, "LC-ωPBE-D3(BJ)": 105.5, "ωB97M-V in C-PCM": 82.5}, {"member": "GeH(OH)₂–SiH₃", "ωB97M-V": 92.5, "PBE0-D3(BJ)": 93.4, "r²SCAN-D4": 90.9, "LC-ωPBE-D3(BJ)": 110.3, "ωB97M-V in C-PCM": 78.3}, {"member": "Ge(OH)₃–SiH₃", "ωB97M-V": 94.9, "PBE0-D3(BJ)": 94.5, "r²SCAN-D4": 93.3, "LC-ωPBE-D3(BJ)": 112.0, "ωB97M-V in C-PCM": 78.9}], "agreement": {"margin": 4.0, "all methods": {"on_each_member's_sign": {"agree": 4, "disagree": 0}, "on_each_pair's_order": {"agree": 3, "disagree": 1, "too_close_to_tell": 2}}, "PBE0-D3(BJ) against ωB97M-V": {"on_each_member's_sign": {"agree": 4, "disagree": 0}, "on_each_pair's_order": {"agree": 3, "disagree": 0, "too_close_to_tell": 3}, "mean_difference": 1.02, "mean_absolute_difference_as_percent_of_the_mean_size": 1.2, "mean_absolute_difference_in_changes_between_members_as_percent_of_their_mean_size": 7.7}, "r²SCAN-D4 against ωB97M-V": {"on_each_member's_sign": {"agree": 4, "disagree": 0}, "on_each_pair's_order": {"agree": 3, "disagree": 0, "too_close_to_tell": 3}, "mean_difference": -1.25, "mean_absolute_difference_as_percent_of_the_mean_size": 2.5, "mean_absolute_difference_in_changes_between_members_as_percent_of_their_mean_size": 17.8}, "LC-ωPBE-D3(BJ) against ωB97M-V": {"on_each_member's_sign": {"agree": 4, "disagree": 0}, "on_each_pair's_order": {"agree": 4, "disagree": 0, "too_close_to_tell": 2}, "mean_difference": 15.4, "mean_absolute_difference_as_percent_of_the_mean_size": 15.2, "mean_absolute_difference_in_changes_between_members_as_percent_of_their_mean_size": 19.8}, "ωB97M-V in C-PCM against ωB97M-V": {"on_each_member's_sign": {"agree": 4, "disagree": 0}, "on_each_pair's_order": {"agree": 3, "disagree": 0, "too_close_to_tell": 3}, "mean_difference": -8.88, "mean_absolute_difference_as_percent_of_the_mean_size": 9.5, "mean_absolute_difference_in_changes_between_members_as_percent_of_their_mean_size": 50.6}}}]}